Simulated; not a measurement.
{"what": "One Xe atom of 25 eV hits bare Si(100), with buckled dimers (p(2×2)), after adding 10.2 Cl per nm², along the normal, as an ion from a plasma would", "aimed_at": "a point 0.1 Å from the highest Si atom", "series": "Other records change one of the energy, the projectile, the angle, the aim and the surface.", "method": "Born–Oppenheimer dynamics on r²SCAN forces from plane-wave PAW DFT in VASP, at a cutoff of 400 eV, with the PAW files Si_GW, H_GW, Cl_h and Xe_GW, the Γ point, Gaussian smearing of 0.08 eV and no dipole correction. Our script moved the atoms by velocity Verlet, with a varying time step. The slab was relaxed in r²SCAN, to forces of 0.03 eV/Å, and starts at rest, with no thermal or zero-point motion. The Xe arrives as a neutral atom with 25 eV far from the surface, and stands for an ion that has been neutralised on its way in. The atoms at the slab's back are on weak springs, with friction and a mass of at least 16 daltons, so that they take up the shock as a deep solid would. Atoms over 6.1 Å to the side of the first contact have a weaker friction, which takes up what would have spread sideways, unless the projectile has touched them or they're off their sites. Spin-polarised states are tried as atoms come loose. They're also tried every 70 steps while a bond is broken. If a trial's state is lower, and the atom or group that gains the moment is loose, that gets the difference back as motion, having been pulled back by too high a state. Otherwise the difference is lost. Whatever comes clear of the slab is taken out of the cell, and its energy is corrected for the rest of its way by calculating it and the slab apart. The run ends 60 fs after the last atom had 1 eV or was on its way out, or at a limit of time or steps. It goes on for up to 510 fs after the hardest collision while a halogen, or a projectile heavier than He, is driven in and most of the energy is potential, since it may then rebound. If a bond has changed, an atom other than H is over 2 Å from its place, or the slab has gained or lost an atom, it's then relaxed with its back held, which is a sudden quench.", "surface": "The slab was cut from the bulk crystal, with 7 atomic layers and an H-capped back. The lowest 2 layers and their H are held. The p(2×2) buckling stands in for the real face's closely related c(4×2). The modified layer is the lowest of 11,095 structures that a search on learned potentials tried, of which r²SCAN+rVV10 in our DFT code relaxed and ranked the best. It needn't be the form that a plasma leaves. For this impact it was repeated sideways, to 2 times the area and thickened by 2.7 Å of its crystal. The cell is Si₁₄₄Cl₂₄H₃₂, over 236 Å², and 15.7 Å thick. Here only 64 atoms count as its back, and the rest are free. Before the impact, as judged by distance, 24 of the cell's 24 Cl atoms are already bonded to the host (as 14 SiCl, 2 SiCl₂ and 2 SiCl₃).", "known_errors": "This is one trajectory, and no yield or mean. The first collision changes smoothly with the aim and the energy, but what leaves and what damage stays can change wholly with a shift of a few tenths of an Å, as a real surface's vibrations would bring. The surface is undamaged, where one under a plasma is soon disordered. The electrons stay in their ground state, so an ion's neutralisation energy and any heating of the electrons are left out. Along the part of its path that lies no more than 1 Å outside the slab, Lindhard and Scharff's formula puts the projectile's loss to them at 0.3 eV (1% of its energy), which is only a rough guide for so slow an atom. The usual cells' sizes and frictions were tested with the learned potential NEP89 and a ZBL repulsion, on 780 impacts of Ar at 25 to 75 eV on 13 surfaces, against cells of about 800 to 1,500 atoms, which for the amorphous ones were wider but no deeper. The projectile's fate was the same in 97%, and the energy that it kept differed by a mean 0.4% of the impact's. Where either cell lost an atom off its top, both lost as many in about 70%. The counts of broken bonds differed by 28% of their mean. This sort of impact hasn't been checked against measurements.", "depths": "Depths count down from the host's top, which is the highest atom of its own elements in the slab at rest, outside any loose molecule, and are negative above that. Bonds are judged by distance.", "first_atoms_near_the_line_of_flight_in_r²SCAN": [{"atom": "Cl", "depth_Å": -1.03, "off_the_line_by_Å": 1.85, "bonded_to": "1 Si", "its_shortest_bond_Å": 2.04, "Bader_charge_e": -0.72}, {"atom": "Si", "depth_Å": 0.0, "off_the_line_by_Å": 0.1, "bonded_to": "1 Si and 3 Cl", "its_shortest_bond_Å": 2.04, "Bader_charge_e": 2.1}, {"atom": "Cl", "depth_Å": -0.64, "off_the_line_by_Å": 1.93, "bonded_to": "1 Si", "its_shortest_bond_Å": 2.04, "Bader_charge_e": -0.73}, {"atom": "Cl", "depth_Å": -0.57, "off_the_line_by_Å": 1.87, "bonded_to": "1 Si", "its_shortest_bond_Å": 2.04, "Bader_charge_e": -0.73}], "outcome_in_r²SCAN": "The Xe is reflected, and keeps 1.44 eV (5.7% of its energy). Nothing else leaves within 589 fs. Once relaxed, atoms of the slab that have moved by over 1 Å: 1 Si and 5 Cl (the deepest began 2.4 Å beneath the host's top). The furthest move is 3.00 Å. Bonds between its remaining atoms that are broken: 2 Si–Cl and 1 Si–Si. New ones: 3 Si–Cl and 1 Si–Si (2.01 to 2.42 Å).", "the_trajectory_in_r²SCAN": {"fs": 589, "steps": 202, "the_projectile's_greatest_depth_Å": -0.62, "its_closest_approaches_Å": {"Cl": 2.48, "Si": 2.02}, "what_came_clear": [{"what": "Xe", "through": "the top", "clear_after_fs": 529, "kinetic_energy_far_away_eV": 1.44, "degrees_from_the_normal": 17, "turned_by_degrees": 163, "cost_of_the_rest_of_its_way_when_taken_out_eV": 0.01}], "greatest_kinetic_energy_of_one_of_the_slab's_atoms_eV": {"Si": {"in_the_trajectory": 2.83, "from_a_head-on_collision_of_two_free_atoms": 14.52}, "Cl": {"in_the_trajectory": 3.46, "from_a_head-on_collision_of_two_free_atoms": 16.74}}, "where_the_energy_is_at_the_end_eV": {"the_motion_of_all_that_left": 1.44, "the_motion_of_all_that_stayed": 6.86, "potential_energy": 8.63, "taken_up_by_friction": 7.88, "lost_by_the_total's_error": 0.19}, "some_steps": {"columns": ["fs", "the projectile's depth, Å", "its kinetic energy, eV", "its nearest atom, Å", "the slab's kinetic energy, eV", "the potential energy, eV"], "rows": [[1.3, -4.65, 25.02, "Cl 4.06", 0.0, -0.02], [11.6, -4.03, 24.93, "Cl 3.52", 0.0, 0.06], [22.3, -3.38, 24.21, "Cl 3.00", 0.01, 0.75], [33.5, -2.74, 21.13, "Cl 2.60", 0.31, 3.53], [46.0, -2.1, 13.5, "Si 2.19", 3.06, 8.41], [51.9, -1.86, 9.01, "Si 2.04", 5.99, 9.96], [69.9, -1.42, 1.92, "Si 2.24", 12.12, 10.9], [111.8, -1.02, 0.24, "Si 2.86", 12.63, 12.06], [195.8, -0.7, 0.11, "Cl 3.14", 7.43, 16.64], [279.8, -0.64, 0.31, "Cl 3.06", 8.11, 14.27], [405.8, -1.81, 1.39, "Cl 3.58", 8.47, 10.68], [489.8, -2.98, 1.45, "Cl 4.28", 6.09, 11.28], [531.8, null, null, null, 6.8, 9.73], [573.8, null, null, null, 7.27, 8.51]]}}, "the_hardest_collision": {"about": "The step with the greatest force on the projectile, before anything had left. Its potential energy counts from the slab at rest and the projectile far away, and is a single point in each method on r²SCAN's structures. ", "fs": 51.9, "depth_Å": -1.86, "nearest_atom": "Si", "distance_Å": 2.04, "r²SCAN_force_eV_per_Å": 20.7, "the_projectile's_kinetic_energy_eV": 9.01, "potential_energy_eV": {"r²SCAN": 9.96, "r²SCAN+rVV10": 9.75, "PBEsol": 8.95, "RPBE": 10.23}, "the_methods'_spread": "1.28 eV, which is 5% of the impact's energy"}, "afterwards": {"about": "The slab was relaxed in r²SCAN to forces of 0.06 eV/Å, which can leave a few tenths of an eV of strain. The lasting energy is that of this slab, and of each atom or group that was taken out, relaxed and at rest, over the untouched slab's and the free projectile's. The other methods' are single points on r²SCAN's structures. One k-point couples the damage to its periodic images, so each method's value includes +0.03 eV, by which a shifted 2×2 mesh changes r²SCAN's on the same structures.", "lasting_energy_eV (negative is downhill)": {"r²SCAN": 3.02, "r²SCAN+rVV10": 2.77, "PBEsol": 2.31, "RPBE": 3.65}, "methods_on_its_sign": "they agree", "starting_places_with_no_like_atom_within_1_Å": "1 Si and 5 Cl", "the_furthest_moves_of_over_1_Å": ["Si from -0.09 -0.03 0.00 to 1.89 1.05 -1.97", "Cl from 0.68 -1.80 0.64 to 0.67 -0.60 -1.20", "Cl from -1.82 0.33 1.03 to -2.02 1.65 -0.68", "Cl from 2.37 1.11 -2.42 to 3.62 0.59 -1.04", "Cl from 1.19 1.45 0.57 to 1.14 2.60 -0.89", "Cl from -2.00 3.22 -1.08 to -2.31 4.40 -1.94"]}, "starting_structure": {"about": "36 atoms at and beneath the first contact, relaxed in r²SCAN. All places are in Cartesian Å, with x and y from the aim, and z from the host's top. The line of flight crosses x = y = 0 at z = 0.00.", "cell": [[10.872, 10.872, 0.0], [-10.872, 10.872, 0.0], [0.0, 0.0, 29.7]], "r²SCAN_gap_on_these_k-points_eV": 1.4, "atoms": ["Cl -1.82 0.33 1.03", "Cl 0.68 -1.80 0.64", "Cl 1.19 1.45 0.57", "Si -0.09 -0.03 0.00", "Cl -3.00 -2.37 -0.66", "Cl -2.00 3.22 -1.08", "Cl 3.78 -2.43 -1.07", "Cl -4.61 -5.32 -1.09", "Cl 2.01 4.76 -1.21", "Cl 2.01 -6.12 -1.21", "Cl -4.93 0.73 -1.24", "Cl 5.94 0.73 -1.24", "Cl -0.28 -3.96 -1.95", "Cl -0.28 6.91 -1.95", "Si -0.70 -0.04 -2.31", "Cl 2.37 1.11 -2.42", "Si -2.56 -1.58 -2.52", "Si 1.04 -5.30 -2.82", "Si 1.04 5.57 -2.82", "Si -1.42 2.29 -2.83", "Si -4.78 -4.54 -2.99", "Si 4.25 -2.98 -3.00", "Si -4.27 -0.05 -3.03", "Cl 4.36 3.29 -3.03", "Si -2.94 -3.50 -4.05", "Si -0.29 4.08 -4.06", "Si 2.46 -3.95 -4.17", "Si -3.08 1.56 -4.27", "Si 5.06 -1.20 -4.30", "Si 0.24 -0.55 -4.39", "Si 1.97 1.06 -4.46", "Si 1.16 -2.46 -5.47", "Si 1.08 2.93 -5.58", "Si -1.61 0.29 -5.65", "Si 3.77 0.19 -5.64", "Si -0.29 1.66 -7.01"]}, "run_times": ["r²SCAN relaxation in VASP (200 atoms): 1,520 s on 32 vCPUs (AMD EPYC).", "single points of a free atom or molecule in VASP, in several spin states (r²SCAN) (1 atoms): 139 s on 16 vCPUs (AMD EPYC).", "a leg of a r²SCAN trajectory in VASP, 4 runs (201 atoms): 4,372 to 7,381 s each on 32 vCPUs (AMD EPYC, Intel Xeon).", "single points in VASP (r²SCAN, r²SCAN+rVV10, PBEsol, RPBE), 3 runs (200 to 201 atoms): 505 to 760 s each on 32 vCPUs (AMD EPYC, Intel Xeon).", "single points of a free atom or molecule in VASP, in several spin states (r²SCAN, r²SCAN+rVV10, PBEsol, RPBE) (1 atoms): 111 s on 16 vCPUs (AMD EPYC).", "r²SCAN relaxation in VASP, after an impact (200 atoms): 1,793 s on 32 vCPUs (AMD EPYC).", "single point in VASP (r²SCAN), 2 runs (200 atoms): 723 to 858 s each on 32 vCPUs (AMD EPYC, Intel Xeon).", "r²SCAN single point in VASP, with Bader's charges by critic2 (200 atoms): 354 s on 32 vCPUs (Intel Xeon)."]}